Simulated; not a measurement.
{"property": "ideal compressive strength", "host": "NbAl3", "host_structure": "D0₂₂", "load": "compression along [1 0 0]", "series": ["Ideal strengths of D0₂₂ NbAl3", "The ideal strength of D0₂₂ crystals in compression along [1 0 0]"], "definition": "The crystal is shortened along [1 0 0], which is z, with its atoms and the other five stresses relaxed. The stress and strain along z count as positive in compression. The x axis is along [0 1 0]. The ideal strength is the first peak of the true stress against the engineering strain, along a path that keeps the cell's periodicity and the symmetry that the load leaves. It is an upper bound for a crystal with no defects, and real ones usually fail far below it.", "method": "r²SCAN, PBEsol and RPBE each relaxed the crystal and followed its own path, in VASP 6.6.1 (a patched build), in a cell of 4 atoms with 3,087 k-points and Methfessel–Paxton smearing of 0.2 eV. All values are from plane waves to 600 eV and the PAW datasets Nb_sv_GW and Al. Stresses were corrected for the basis's Pulay stress. An optimiser of ours relaxed whatever the load's symmetry leaves free, until what was left should change the stress by about 1% or 0.02 GPa, though a point, even the peak, can be some 6% high where the crystal is about to give way. The highest point was then nudged, within that symmetry, and relaxed again more tightly. A fall of under 2% or 0.12 GPa isn't counted as a peak. The peak is the highest calculated point, so its strain can be off by half a step, and its stress can be about 2% low. The runs had no spin, and at the highest stress a start from parallel moments found no lower state. r²SCAN's path was tested near its highest stress, and further back if it was unstable there. The test took the phonons by finite displacements (Phonopy), at the 8 wavevectors of a supercell of 32 atoms with 128 k-points, and long waves in every direction from the elastic constants under that stress. It misses instabilities at other wavevectors, and any that has healed by that strain. Wavevectors are in the conventional cell's reciprocal vectors. There is no spin–orbit coupling, zero-point motion or temperature.", "known_errors": "Values of this sort haven't been checked against measurements. In a sample of cases, a finer k-mesh with less smearing moved most peaks by under 1%, but several metals' by up to 7%. Where a curve pauses, the mesh can also decide whether that pause counts as the first peak, and so change the value severalfold. Single points in a second code, our DFT code, on the same structures gave most peak stresses within 2%, and all over 1 GPa within 6%. A metal's first slope is less certain than its peak. ", "peak_stress_GPa": {"r2SCAN": 24.0, "PBEsol": 22.0, "RPBE": 20.8}, "agreement": "The methods span 3.2 GPa, or 14% of their mean size.", "strain_at_the_peak_percent": {"r2SCAN": 12.0, "PBEsol": 12.0, "RPBE": 12.0}, "how_the_path_ends": {"r2SCAN, PBEsol and RPBE": "The stress passes through a smooth peak."}, "earlier_instability": "In r²SCAN the path becomes unstable at about 11.2% strain and 23.2 GPa, which is 97% of its highest stress, by a soft phonon at q = (0.5, 0.5, 0). Beyond that the crystal would leave this path. It may fail there, or turn into a less symmetric form that carries more, which wasn't followed.", "peak_stress_over_modulus_under_this_load_r2SCAN": 0.107, "unstrained_crystal": {"space_group": "I4/mmm (139)", "conventional_cell_to_which_the_indices_refer": {"r2SCAN": {"a_ang": 3.832, "c_ang": 8.572}, "PBEsol": {"a_ang": 3.825, "c_ang": 8.571}, "RPBE": {"a_ang": 3.874, "c_ang": 8.68}}, "modulus_under_this_load_from_the_elastic_constants_r2SCAN_GPa": 225, "the_same_from_a_parabola_through_the_path's_first_three_points_r2SCAN_GPa": 227, "structure_r2SCAN": {"cell_ang": [[1.916, 4.286, -1.916], [-1.916, 4.286, 1.916], [1.916, -4.286, 1.916]], "atoms_ang": ["Nb 0.000 0.000 0.000", "Al 0.000 4.286 0.000", "Al 1.916 2.143 0.000", "Al 0.000 2.143 1.916"]}}, "path_r2SCAN": {"columns": ["strain_percent", "stress_GPa", "energy_meV_per_atom", "volume_change_percent", "strain_along_x_percent", "strain_along_y_percent", "the_Nb–Al_bond_that_stretches_most_ang"], "rows": ["0.0 | -0.01 | 0.0 | 0.0 | 0.0 | 0.0 | 2.875", "0.8 | 1.81 | 0.7 | -0.4 | 0.3 | 0.1 | 2.881", "2.0 | 4.54 | 4.5 | -1.0 | 0.7 | 0.3 | 2.89", "4.0 | 9.21 | 18.2 | -2.0 | 1.5 | 0.6 | 2.908", "6.0 | 13.8 | 41.4 | -2.9 | 2.4 | 0.9 | 2.928", "8.0 | 18.1 | 74.0 | -3.6 | 3.3 | 1.4 | 2.952", "10.0 | 21.8 | 115.5 | -4.1 | 4.5 | 2.0 | 2.978", "12.0 | 24.0 | 164.3 | -4.2 | 5.9 | 2.7 | 3.01", "13.0 | 23.9 | 190.2 | -4.1 | 6.9 | 3.1 | 3.028", "14.0 | 21.5 | 215.3 | -3.4 | 8.4 | 3.6 | 3.052"]}, "tests_of_stability_r2SCAN": {"columns": ["strain_percent", "lowest_phonon", "stiffness_of_the_softest_long_wave_GPa"], "rows": ["8.0 | 3.86 THz at q = (0, 0, 1) | 66.8", "10.0 | 2.78 THz at q = (0.5, 0.5, 0) | 52.7", "12.0 | 2.18i THz at q = (0.5, 0.5, 0) | 21.6"]}, "path_PBEsol_strain_percent_and_stress_GPa": "0.0 0.0; 0.8 1.72; 2.0 4.34; 4.0 8.75; 6.0 13.1; 8.0 17.2; 10.0 20.5; 12.0 22.0; 12.5 21.9; 13.0 20.9; 14.0 17.1", "path_RPBE_strain_percent_and_stress_GPa": "0.0 0.0; 0.8 1.61; 2.0 4.06; 4.0 8.21; 6.0 12.3; 8.0 16.1; 10.0 19.3; 12.0 20.8; 12.5 20.6; 13.0 19.8; 14.0 16.2", "at_the_highest_stress_r2SCAN": {"space_group": "Immm (71)", "stresses_xx_yy_zz_yz_xz_xy_GPa_tension_positive": [0.0, 0.01, -24.0, 0.0, 0.0, 0.0], "bonds_in_the_cell_with_their_lengths_unstrained_and_here_ang": ["4 Nb–Al: 2.87 to 3.01", "4 Al–Al: 2.87 to 2.98", "4 Nb–Al: 2.71 to 2.64", "4 Al–Al: 2.71 to 2.64", "4 Al–Al: 2.87 to 2.79", "4 Nb–Al: 2.87 to 2.76"], "structure": {"cell_ang": [[2.03, 4.402, -1.686], [-2.03, 4.402, 1.686], [2.03, -4.402, 1.686]], "atoms_ang": ["Nb 0.000 0.000 0.000", "Al 0.000 4.402 0.000", "Al 2.030 2.222 0.000", "Al 0.000 2.180 1.686"]}}, "run_times": ["r²SCAN relaxation of the crystal, in VASP (4 atoms): 722 s on 16 vCPUs (Intel Xeon).", "r²SCAN relaxations along the path, in VASP, 2 runs (4 atoms): 879 to 1,328 s each on 16 vCPUs (AMD EPYC, Intel Xeon).", "r²SCAN single point at the peak, and a trial of moments, in VASP (4 atoms): 502 s on 16 vCPUs (AMD EPYC).", "r²SCAN phonons and stiffness of the unstrained crystal, in VASP (32 atoms): 5,126 s on 32 vCPUs (AMD EPYC).", "r²SCAN phonons and stiffness of the strained crystal, in VASP, 3 runs (32 atoms): 3,316 to 4,801 s each on 32 vCPUs (AMD EPYC, Intel Xeon).", "PBEsol relaxation of the crystal, in VASP (4 atoms): 96 s on 16 vCPUs (AMD EPYC).", "PBEsol relaxations along the path, in VASP (4 atoms): 665 s on 16 vCPUs (AMD EPYC).", "RPBE relaxation of the crystal, in VASP (4 atoms): 73 s on 16 vCPUs (AMD EPYC).", "RPBE relaxations along the path, in VASP (4 atoms): 547 s on 16 vCPUs (AMD EPYC)."]}